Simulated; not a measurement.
{"series": "Thermal ALD from Mo(PF3)6 and SiCl4 and then H2", "what_changes": "the film or its face", "about": "These values are gathered from the members' own records, and the series may have further members that aren't given here. A pair of members is compared in the methods that have both. The methods disagree on it if two put it in opposite orders, each by more than any stated margin, and it's otherwise too close to tell if one is within that margin. Signs are counted likewise. A percentage is null where the mean size is within the margin. Agreement between methods doesn't show that they're right.", "quantities": [{"quantity": "the width of the film's window of self-limited growth up to 400 °C, in K (25 for each temperature in it)", "methods_and_checks": ["Our own mean-field simulations of thermal ALD on one face of the film, every 25 °C from 50 to 650 °C, with rate constants from plane-wave DFT: rev-vdW-DF2's structures and vibrations, and each functional's single points. Doses are 10 Pa of the precursor for 2 s and 100 Pa of each co-reactant for 10 s. optB88-vdW is close kin to rev-vdW-DF2, and RPBE has no dispersion, which can give a molecule a false barrier to landing. The model has only the film's own surface and buries free carbon only where a quantity says so, so it can miss the decomposition that ends a real window. It assumes that by-products never return, so that an uphill cycle can run, that a dose of Si or B limits itself, and that just one layer of a compound film can react in a cycle, and mixes freely. It also assumes that H and a co-reactant's own species don't crowd the precursor's, though in DFT's layers they do. Many windows rest on that, so a note gives rev-vdW-DF2's value with shared crowding where it differs. Each cycle has its own list of steps, whose choice can change a carbon-bearing precursor's growth hundreds of times, and decide whether there is any. A full layer can jam, since a step's products need their whole size in it, which can give a false lack of growth. Growth can be very sensitive to those sizes: making one residue 7% smaller cut one cycle's a hundredfold, and giving fragments that differ only in H their own sizes, in place of one, moved some onsets by over 200 K, in several functionals alike. Growth counts as the film's where it's near its composition, the precursor doesn't go on depositing with its residues, and no one foreign solid stays favoured, with over one atom a nm² of its foreign elements on the face, through all the doses (in unlimited growth, the precursor's) of the last cycle, or of most of the last ones where they swing. One usually is after some dose, so a real film may be impure. Growth doesn't count as self-limited where a longer dose of the precursor, or of a co-reactant with Al or Zn, was found to raise the deposit steeply, to several layers. All four functionals put every checked deposition from a halide, a carbonyl or RuO4 too far uphill, by about half of its enthalpy's mean size, so a lack of growth, or etching, may be false even where they agree. This model missed our pass mark against published processes (70% of each outcome right, and temperatures within 50 K, better than guessing their median and 75% in order). So did an earlier version, whose cases guided its changes. It ran at its own doses, on flat faces, and is fitted to no case, but wasn't built blind to any. Growth counted, self-limited or not, at any temperature that the paper tried, unless one foreign solid stayed favoured. The figures are rev-vdW-DF2's. Its new cases are too few for a pass. Of 6 processes that grew the metal, it grew it in 3, but all of those are just old cases with one more dose. In 6 that grew an oxide or a nitride, it grew no metal, but nothing else either. For 7 precursors, its temperatures of decomposition were a mean 219 K from the published ones (42% of the absolute temperature; +162 K with its sign), or 120 K (23%; +40 K) if their carbon can become graphite, against 85 K for guessing their median. Many of the published ones are only upper bounds, and one is disputed. On the old cases, which are no test of the changes, it grew the metal in 19 of the 24 that did (RPBE in 4, and rev-vdW-DF2 in 2 if every adsorbate crowds every other), and wrongly in 3 of the 11 that didn't. It was off by 78 K (16%; +58 K) in 18 lowest reported temperatures of growth, against 47 K for guessing, and by 267 K (50%; +255 K) in 8 of decomposition, or 126 K (24%; +37 K) with graphite, against 86 K. Temperatures outside 50 to 650 °C count as those ends, and without graphite 9 of the 15 precursors didn't decompose below 650 °C. Most of the processes that grew the metal burn the ligands of Ru, Rh or Ir, and none confirms the model's growth from a chloride, or of a silicide or an aluminide. The model also missed our pass mark on published processes for Co, Cu, Ni, Pt, W and four nitrides, with no silicide or aluminide among them. They were listed beforehand, but the model was then changed after runs on closely related cycles, and a few weren't calculated. In rev-vdW-DF2 it grew the metal in 13 of 15 that did (7 if every adsorbate crowds every other, and 4 in RPBE), though two of those were only a Cu precursor's own decomposition. The count stayed at 13 until more of nitrogen's steps were added, which made it 14, but that came after these results had been seen, so the gain is no test. It grew the metal in just 2 of 12 more that had been set aside as poorer tests. It grew a conducting nitride in 2 of 10 that did, and only from 450 °C. Of 28 that gave an oxide, another nitride or nothing, it wrongly grew the conductor in 11 (4 with that crowding), and nothing in 14. With O₂ or O₃ as the only co-reactant, all 12 processes of Co, Cu, Ni and W really gave oxides, but it gave the metal in 7. It was off by a mean 122 K (23% of the absolute temperature; +89 K with its sign) in 11 lowest reported temperatures of growth, most of all on the nitrides, against 79 K for guessing their median. In 11 temperatures of decomposition, many only bounds and none on Cu or Ni, it was off by 264 K (51%; +264 K), or 135 K (26%; +84 K) with graphite, against 66 K. Those figures count as 650 °C the 2 that didn't grow below that, and the 7 that didn't decompose (1 with graphite)."], "members": [{"member": "Mo₃Si(110)", "rev-vdW-DF2": 0.0, "r²SCAN+rVV10": 0.0, "optB88-vdW": 0.0, "RPBE": 0.0}, {"member": "hexagonal MoSi₂(10-11)", "rev-vdW-DF2": 0.0, "r²SCAN+rVV10": 0.0, "optB88-vdW": 0.0, "RPBE": 0.0}, {"member": "tetragonal MoSi₂(110)", "note": "Up to 400 °C the film is etched as MoCl4 in only some functionals (400 °C in RPBE), so that may be their error.", "rev-vdW-DF2": 0.0, "r²SCAN+rVV10": 0.0, "optB88-vdW": 0.0, "RPBE": 0.0}, {"member": "tetragonal MoSi₂(112)", "note": "Near or below the simulated amounts of Si*, DFT's layers rebuild the face or react, so their saturation is unsure, and a real face may go on reacting.", "rev-vdW-DF2": 0.0, "r²SCAN+rVV10": 0.0, "optB88-vdW": 0.0, "RPBE": 0.0}], "agreement": {"margin": 25.0, "all methods but RPBE": {"on_each_member's_sign": {"agree": 0, "disagree": 0, "too_close_to_tell": 4}, "on_each_pair's_order": {"agree": 0, "disagree": 0, "too_close_to_tell": 6}}, "all methods": {"on_each_member's_sign": {"agree": 0, "disagree": 0, "too_close_to_tell": 4}, "on_each_pair's_order": {"agree": 0, "disagree": 0, "too_close_to_tell": 6}}, "r²SCAN+rVV10 against rev-vdW-DF2": {"on_each_member's_sign": {"agree": 0, "disagree": 0, "too_close_to_tell": 4}, "on_each_pair's_order": {"agree": 0, "disagree": 0, "too_close_to_tell": 6}, "mean_difference": 0.0, "mean_absolute_difference_as_percent_of_the_mean_size": null, "mean_absolute_difference_in_changes_between_members_as_percent_of_their_mean_size": null}, "optB88-vdW against rev-vdW-DF2": {"on_each_member's_sign": {"agree": 0, "disagree": 0, "too_close_to_tell": 4}, "on_each_pair's_order": {"agree": 0, "disagree": 0, "too_close_to_tell": 6}, "mean_difference": 0.0, "mean_absolute_difference_as_percent_of_the_mean_size": null, "mean_absolute_difference_in_changes_between_members_as_percent_of_their_mean_size": null}, "RPBE against rev-vdW-DF2": {"on_each_member's_sign": {"agree": 0, "disagree": 0, "too_close_to_tell": 4}, "on_each_pair's_order": {"agree": 0, "disagree": 0, "too_close_to_tell": 6}, "mean_difference": 0.0, "mean_absolute_difference_as_percent_of_the_mean_size": null, "mean_absolute_difference_in_changes_between_members_as_percent_of_their_mean_size": null}}}]}